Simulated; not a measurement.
{"property": "cleavage with guests", "host": "Co", "host_structure": "hcp", "plane": "(0 0 0 1)", "guest": "He between sites", "coverage": "4.78 per nm², which is 1 in 4 of the plane's own cells", "series": ["The cleavage of hcp Co on (0 0 0 1), with guests between sites, 1 in 4 cells", "The cleavage of hcp Co on (0 0 0 1), with He between sites"], "definition": "The guests lie in an ordered sheet at the cut. The work of separation is the energy to part the crystal at a cut, per unit area, and so is the sum of the two new faces' energies. The rigid one moves the two sides apart with no atom relaxed, and the traction is its slope with the opening. The relaxed work's change for each guest is the guest's energy on the new face less that in the crystal, which is the segregation energy in Rice and Wang's theory of embrittlement. A negative one weakens the crystal. The number of guests is fixed, as in a fast fracture, and every cell is neutral. The relaxed work takes them from their lowest form in the crystal to their lowest on a face, and the rigid one parts the crystal as it has relaxed around them. The rigid values are those of one cut. The cut one layer further along, or one that leaves the guests on the other half, can be weaker. Other defects of the same atoms in the crystal, such as a guest on a host atom's site, with that atom pushed out, weren't searched, and may be lower. The z axis is the plane's normal, so a slab's upper face is (0 0 0 1).", "method": "PBEsol in VASP 6.6.1 (a patched build), on 32 sites that are 15.9 Å thick, in a cell of 4.91 × 4.91 Å at 60°, with about 12.5 Å of vacuum once they're apart. The learned potential PET-OMat ranked the plane's cuts, of which PBEsol's lowest was taken, and searched the clean faces for a reconstruction in this cell. It then relaxed the guest from a grid over the faces and from just under them, and from the crystal's empty spheres near the cut, in 17 relaxations. PBEsol relaxed the lowest forms, and every value and structure here is DFT's. In the crystal the plane's lattice and the cell's lean were held, and its height relaxed on the coarser mesh, so the traction at no opening isn't quite zero. The guest was given no moment of its own in its relaxations. Proposed forms in which a layer peels off, or a whole dense plane of a clean face slides onto other sites, were left out, since in a metastable crystal they begin another phase. The slab's middle, with 8 of its atoms, was held as in the crystal. The rest was relaxed on 36 k-points, and the energy is on 81 k-points, with Methfessel–Paxton smearing of 0.16 eV and, where its faces differ, a dipole correction. A relaxation had that only if the slab has a gap and its two vacuum levels differ by over 1 eV. The closed cell has the same points in the plane, and its cut was opened by lengthening its third vector, with fewer points along that as it opens, which can move the curve's tail by up to 3% of the work. All values are from plane waves to 600 eV and the PAW datasets Co_sv_GW and He_GW. Stresses were corrected for the basis's Pulay stress. The runs had collinear spin, from a ferromagnetic start. r²SCAN, RPBE and r²SCAN+rVV10 repeated the key energies, and the traction at PBEsol's peak, as single points on its structures, strained to their own lattices, but for r²SCAN+rVV10, which is on r²SCAN's. The other functionals had the starting moments of PBEsol's magnetic states, and tried no others. Bader's charges are from critic2. Neighbours are listed out to 2.98 Å, or to 1.22 times the nearest one's distance if that is more, and gaps are those on the k-mesh. There is no spin–orbit coupling, zero-point motion or temperature.", "known_errors": "Values of this sort haven't been checked against measurements. In a few tests, a finer k-mesh, a thicker slab or single points in a second code, our DFT code, moved a guest's change in the relaxed work by about 0.01 eV, or under 1% of its cell's work. A harder search of 9 random cases moved none by over 0.01 eV. Those forms are included, but a face, or a guest on a site, may have a lower one too. The changes in the rigid work and the traction depend far more on the guest's form, and on how it lies to the cut: with N in AlN, two equally low forms give the first as 0.0 and −1.0 eV. r²SCAN overstates ferromagnetic metals' moments, so PBEsol is the main method here.", "doubts": ["Some of these results are doubtful; see the notes after them."], "change_in_the_relaxed_work_eV_per_guest": {"PBEsol": -4.78, "r2SCAN": -4.9, "RPBE": -4.98, "r2SCAN+rVV10": -4.86}, "agreement_on_that_change": "The methods agree on the sign. They span 0.2 eV, or 4% of their mean size.", "change_in_the_relaxed_work_percent": {"PBEsol": -72.2, "r2SCAN": -84.8, "RPBE": -95.8, "r2SCAN+rVV10": -72.7}, "relaxed_work_of_separation_J_per_m2": {"with_guests": {"PBEsol": 1.407, "r2SCAN": 0.668, "RPBE": 0.16, "r2SCAN+rVV10": 1.386}, "clean": {"PBEsol": 5.07, "r2SCAN": 4.38, "RPBE": 3.8, "r2SCAN+rVV10": 5.07}}, "cut": {"bonds_broken_in_the_cell": "12 Co–Co of 2.44 Å", "outermost_atoms": "4 Co on both faces", "gap_between_its_atomic_planes_ang": 1.98}, "perfect_crystal_PBEsol": {"space_group": "P6_3/mmc (194)", "conventional_cell_to_which_the_indices_refer": {"a_ang": 2.457, "c_ang": 3.969, "gamma": 120.0}, "atoms": [{"element": "Co", "neighbours_ang": "6 Co at 2.439, 6 Co at 2.457", "bader_charge_e": 0.0, "moment_muB": 1.64}]}, "guest_in_the_crystal_PBEsol": {"distance_from_the_cut's_middle_ang": 0.44, "neighbours_ang": "3 Co at 1.659, 3 Co at 2.110, 3 Co at 2.892, 3 Co at 2.962", "bader_charge_e": -0.16, "moment_muB": 0.02, "expansion_along_the_normal_ang": 0.13, "starts_on_the_coarser_mesh": [{"start": "one of the search's", "energy_eV": 0.03, "distance_from_the_cut's_middle_ang": 0.22, "neighbours_ang": "1 Co at 1.645, 3 Co at 1.747, 6 Co at 2.785, 1 Co at 2.797, 3 Co at 2.927", "moment_muB": 0.02}, {"start": "a shake of the largest empty sphere", "ended": "as the one given"}, {"start": "a shake of the best", "energy_eV": 0.0}], "structure": {"cell_ang": [[4.915, 0.0, 0.0], [2.457, 4.256, 0.0], [0.0, 0.0, 16.006]], "atoms_ang": ["Co -1.263 -0.729 1.090", "Co -1.234 0.712 3.039", "Co -1.227 -0.708 5.034", "Co -1.228 0.709 7.013", "Co -1.230 -0.710 8.994", "Co -1.226 0.707 10.974", "Co -1.234 -0.712 12.974", "Co -1.324 0.764 14.926", "Co -0.001 1.458 1.090", "Co -0.001 2.837 3.052", "Co -0.001 1.417 5.034", "Co -0.001 2.837 7.011", "Co -0.001 1.420 8.994", "Co -0.001 2.837 10.993", "Co -0.001 1.425 12.974", "Co -0.001 2.837 15.014", "Co 1.262 -0.729 1.090", "Co 1.233 0.712 3.039", "Co 1.226 -0.708 5.034", "Co 1.227 0.709 7.013", "Co 1.229 -0.710 8.994", "Co 1.225 0.707 10.974", "Co 1.233 -0.712 12.974", "Co 1.323 0.764 14.926", "Co 2.457 1.419 1.037", "Co 2.457 2.832 3.039", "Co 2.457 1.419 5.026", "Co 2.457 2.838 7.013", "Co 2.457 1.419 8.994", "Co 2.457 2.841 10.974", "Co 2.457 1.419 12.917", "Co 2.457 2.728 14.926", "He -0.001 0.000 15.571"]}}, "guest_on_a_face_PBEsol": {"face": "upper", "height_over_the_host's_outermost_atom_ang": 4.77, "neighbours_ang": "none within 4.4", "bader_charge_e": 0.0, "moment_muB": 0.0, "work_function_eV": 5.13, "moment_muB_per_cell": 51.29, "starts_on_the_coarser_mesh": [{"start": "one of the search's", "ended": "as the one given"}, {"start": "a shake of the best", "energy_eV": 0.0}], "structure": {"cell_ang": [[4.915, 0.0, 0.0], [2.457, 4.256, 0.0], [0.0, 0.0, 31.1]], "atoms_ang": ["Co -1.229 -0.709 6.250", "Co -1.229 0.709 8.179", "Co -1.229 -0.709 10.191", "Co -1.229 0.709 12.159", "Co -1.229 -0.709 14.143", "Co -1.229 0.709 16.110", "Co -1.228 -0.709 18.123", "Co -1.228 0.709 20.052", "Co 0.000 1.419 6.250", "Co 0.000 2.837 8.179", "Co 0.000 1.419 10.191", "Co 0.000 2.837 12.159", "Co 0.000 1.419 14.143", "Co 0.000 2.838 16.110", "Co 0.000 1.419 18.123", "Co 0.000 2.837 20.052", "Co 1.229 -0.709 6.250", "Co 1.229 0.709 8.179", "Co 1.229 -0.709 10.191", "Co 1.229 0.709 12.159", "Co 1.229 -0.709 14.143", "Co 1.229 0.709 16.110", "Co 1.229 -0.709 18.123", "Co 1.229 0.709 20.052", "Co 2.457 1.419 6.250", "Co 2.457 2.837 8.179", "Co 2.457 1.419 10.191", "Co 2.457 2.837 12.159", "Co 2.457 1.419 14.143", "Co 2.457 2.837 16.110", "Co 2.458 1.419 18.123", "Co 2.458 2.838 20.052", "He 1.362 1.887 24.825"]}}, "clean_slab_PBEsol": {"work_function_eV": 5.13, "moment_muB_per_cell": 51.3, "largest_move_from_the_crystal's_sites_ang": 0.04}, "rigid_opening_clean_PBEsol": {"columns": ["opening_ang", "energy_J_per_m2", "traction_GPa", "largest_moment_muB"], "rows": ["0 | 0.0 | -0.28 | 1.64", "0.25 | 0.416 | 28.7 | 1.7", "0.45 | 1.076 | 35.7 | 1.74", "0.54 | 1.403 | 36.3 | 1.75", "0.65 | 1.801 | 35.6 | 1.76", "0.9 | 2.638 | 30.7 | 1.77", "1.4 | 3.866 | 18.5 | 1.77", "2.2 | 4.782 | 6.15 | 1.76", "apart | 5.146 | – | 1.75"]}, "notes_on_the_results": {"doubts": ["The guest has left the face and is nearly free. The forces there are under the relaxation's tolerance, so its height means little."]}, "run_times": ["PBEsol relaxation of the crystal, in VASP (2 atoms): 621 s on 16 vCPUs (AMD EPYC).", "a search of cuts and their faces on the learned potential PET-OMat (8 atoms): 59 s on 16 vCPUs (Intel Xeon).", "PBEsol relaxation of a slab, in VASP (8 atoms): 302 s on 16 vCPUs (AMD EPYC).", "PBEsol relaxation of a slab, from a shake, in VASP (8 atoms): 1,439 s on 16 vCPUs (AMD EPYC).", "a search of faces in a wider cell on the learned potential PET-OMat (32 atoms): 174 s on 16 vCPUs (AMD EPYC).", "PBEsol relaxation of a slab, in VASP, 2 runs (32 to 33 atoms): 1,550 to 9,872 s each on 32 vCPUs (AMD EPYC).", "PBEsol relaxation of a slab, from a shake, in VASP, 2 runs (32 to 33 atoms): 9,035 to 11,668 s each on 32 vCPUs (AMD EPYC).", "a search of a guest's sites on the learned potential PET-OMat (32 atoms): 37 s on 16 vCPUs (Intel Xeon).", "PBEsol single point of the closed cell, in VASP, 3 runs (32 to 33 atoms): 987 to 2,410 s each on 32 vCPUs (AMD EPYC, Intel Xeon).", "PBEsol single point of a slab, in VASP, 4 runs (32 to 33 atoms): 1,635 to 9,456 s each on 32 vCPUs (AMD EPYC).", "PBEsol single point of a partly opened cut, in VASP, 14 runs (32 to 33 atoms): 1,065 to 3,233 s each on 32 vCPUs (AMD EPYC, Intel Xeon).", "r²SCAN relaxation of the crystal, in VASP (2 atoms): 538 s on 16 vCPUs (AMD EPYC).", "r²SCAN single point of the closed cell, in VASP, 2 runs (32 to 33 atoms): 1,432 to 3,852 s each on 32 vCPUs (AMD EPYC, Intel Xeon).", "r²SCAN single point of a slab, in VASP, 4 runs (32 to 33 atoms): 1,884 to 12,687 s each on 32 vCPUs (AMD EPYC, Intel Xeon).", "r²SCAN single point of a partly opened cut, in VASP, 2 runs (32 to 33 atoms): 2,098 to 2,935 s each on 32 vCPUs (AMD EPYC, Intel Xeon).", "RPBE relaxation of the crystal, in VASP (2 atoms): 219 s on 16 vCPUs (AMD EPYC).", "RPBE single point of the closed cell, in VASP, 2 runs (32 to 33 atoms): 1,320 to 2,087 s each on 32 vCPUs (AMD EPYC).", "RPBE single point of a slab, in VASP, 4 runs (32 to 33 atoms): 1,266 to 10,786 s each on 32 vCPUs (AMD EPYC, Intel Xeon).", "RPBE single point of a partly opened cut, in VASP, 2 runs (32 to 33 atoms): 1,412 to 2,077 s each on 32 vCPUs (AMD EPYC, Intel Xeon).", "r²SCAN+rVV10 single point of the closed cell, in VASP, 2 runs (32 to 33 atoms): 2,152 to 3,095 s each on 32 vCPUs (Intel Xeon).", "r²SCAN+rVV10 single point of a slab, in VASP, 4 runs (32 to 33 atoms): 2,270 to 22,097 s each on 32 vCPUs (AMD EPYC, Intel Xeon).", "r²SCAN+rVV10 single point of a partly opened cut, in VASP, 2 runs (32 to 33 atoms): 3,358 to 4,425 s each on 32 vCPUs (AMD EPYC).", "PBEsol relaxation of the crystal with its guest, in VASP, 4 runs (33 atoms): 1,041 to 12,345 s each on 32 vCPUs (AMD EPYC, Intel Xeon).", "PBEsol relaxation of the crystal with its guest, from a shake, in VASP, 2 runs (33 atoms): 6,634 to 14,614 s each on 32 vCPUs (AMD EPYC, Intel Xeon)."]}